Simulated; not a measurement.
{"property": "nucleation of a metal on a surface: a small cluster, flat against heaped", "metal": "Nb", "atoms": 2, "substrate": "bare β-Si₃N₄(0001)", "series": ["Nb clusters on bare β-Si₃N₄(0001), by the number of atoms", "Clusters of 2 atoms on bare β-Si₃N₄(0001), by the metal", "Clusters of 2 Nb atoms, by the substrate"], "slab": "The slab was cut from the bulk crystal, with five atomic planes. Its lowest layers are held at the bulk's places, and their cut bonds are capped with H. Its top was annealed with the learned potential PET-MAD-S 1.6, and r²SCAN+rVV10 then chose among several forms. Its cell has 123 atoms. This is the cleaved face, whose threefold Si and twofold N atoms have states in the gap. The crystal's own narrow channels run straight through the slab, to its held back. So a structure in which the slab's atoms have moved far can count some of that gain as binding.", "method": "Plane-wave PAW DFT, with a dipole correction, a 2×2 k-mesh and 0.03 eV of Gaussian smearing, from which the energies are extrapolated to none. r²SCAN+rVV10 (cutoff 510 eV) chose the structures. PBEsol (510 eV) and rev-vdW-DF2 (510 eV) relaxed those again wherever they give a value, with no wider search. All are on r²SCAN+rVV10's lattice. HSE06+D3(BJ) (510 eV) gives single points on r²SCAN+rVV10's structures. In the DFT code each final energy had a search for lower electronic states with collinear spins, which doesn't try every magnetic order. There is no spin–orbit, zero-point or thermal term, and no vibrations were calculated. The free atom is in each method's lowest state, which needn't be the real atom's.", "search": "The learned potentials PET-MAD-S v1.6.0 and PET-OMat-S v1.0.0 (with D3) and a third one relaxed 350 random, grown and altered starts, and any that split or came within 4.3 Å of its periodic image was dropped. r²SCAN+rVV10 at 450 eV on a 1×1 k-mesh shifted off Γ began to relax 11 of their low structures, and went on with 7, of which 3 had the full settings. A potential also chose some of the relaxations' steps, but every structure here ends on DFT's own forces (at most 0.06 eV/Å, or 0.08 in the other relaxed methods).", "definitions": "A cluster is heaped if an atom sits on top of others, or stands over 1.2 Å above one and clearly further from the slab, so an upright one counts. Any other is called flat, and can be tilted, puckered or even three-dimensional. Either may be a saddle. One under which a bond of the slab has parted counts apart, as reacted. Reactions, alloying and defects weren't searched for. But for their difference, the energies are of the lower of flat and heaped, and a positive binding is a gain.", "known_errors": "This method missed our own marks against measurements. In r²SCAN+rVV10, dimers' binding on metals had a median error of 47% (0.09 eV; always guessing the measured median gives 34%), too strong in 6 of 14, with the right sign in 10 of 11 changes over 0.1 eV. Lone atoms' binding, nearly all on metals, had a median error of 26% (0.53 eV; always guessing the measured median gives 15%), too strong in 21 of 26, with the right sign in 48 of 62 changes over 0.1 eV. Whether the flat cluster of six is the lower gave the observed wetting in 50 of 59 pairs, and wrongly said 'wets' in 9 and 'does not wet' in 0, while guessing that metals alone are wetted gets 50. No nitride, silica or passivated face was among these. A search of twice the effort from another seed, on 25 random pairs of this sort, ended over 0.1 eV lower for 8 of 129 structures and as much higher for 1 (by at most 1.2 eV, or 11% of that one's binding against free atoms). It found 6 forms that the first hadn't, and missed 3. With a denser mesh (and a metal one layer thicker) or a wider sheet, the binding per atom of 12 clusters of four against free atoms moved by at most 0.09 eV (2%). Heaped less flat moved by at most 0.11 eV (10% of its mean size), but for one case whose new search missed the lowest heap, by 2.0 eV.", "doubts": ["Some of these results are doubtful; see the notes after them."], "note": "Its flat form's atoms differ in height by 1.2 Å, so that form isn't a level layer. Its heaped form reaches 1.4 Å deeper than the flat one, into the surface or a hollow of it, and so isn't a mound on top.", "energies_eV": {"heaped less flat, for the whole cluster (positive if flat is lower)": {"r²SCAN+rVV10": -0.18, "HSE06+D3(BJ)": -0.34}, "binding per atom, against lone adatoms": {"r²SCAN+rVV10": -0.35, "HSE06+D3(BJ)": -0.12}, "binding of the last atom, against a lone adatom": {"r²SCAN+rVV10": -0.69, "HSE06+D3(BJ)": -0.24}, "energy per atom over the bulk metal": {"r²SCAN+rVV10": 0.15}, "binding per atom, against free atoms": {"r²SCAN+rVV10": 6.61, "HSE06+D3(BJ)": 6.82}}, "agreement_on_the_sign": {"heaped less flat, for the whole cluster (positive if flat is lower)": "all 2 methods agree", "binding per atom, against lone adatoms": "all 2 methods agree"}, "changes_of_form": ["In PBEsol the heaped cluster reacted with the surface.", "In rev-vdW-DF2 the heaped cluster reacted with the surface."], "structures_in_r²SCAN+rVV10": {"surface_cell_ang": [[13.16, 0.0], [-6.58, 11.4]], "flat": {"shape": "a line", "raised_atoms": 0, "distances_between_neighbours_ang": [2.57], "each_atom's_nearest_in_the_slab_ang": ["N 2.02, N 2.10", "N 1.99"], "heights_over_the_clean_slab's_highest_atom_but_H_ang": [0.15, 1.4], "largest_move_of_a_slab_atom_but_H_ang": 0.51, "bader_charge_e": 2.2, "atoms'_Hirshfeld_moments_muB": [-0.7, -1.1], "moment_of_the_cell_muB": -2.0, "highest_filled_and_lowest_empty_level_on_the_mesh_from_the_vacuum_eV": [-4.51, -3.54], "binding_within_the_cluster_lifted_off_and_frozen_eV": 2.34, "binding_of_that_frozen_cluster_to_the_slab_eV": 10.7, "distance_to_its_periodic_image_ang": 11.0, "atoms_from_its_middle_ang": ["Nb -1.10 0.22 -0.62", "Nb 1.10 -0.22 0.62"], "nearest_slab_atoms_ang": ["N 1.66 -0.99 -1.12", "N -0.82 2.15 -1.15", "N -2.58 -1.20 -1.09", "Si -3.45 0.29 -0.94", "Si 0.52 -2.26 -0.93", "Si 0.89 2.04 -0.95", "N -2.92 1.08 -2.48", "Si -1.86 2.46 -2.47", "N -0.43 -2.32 -2.42", "Si -2.19 -2.18 -2.42", "Si 2.11 -0.15 -2.54", "N 1.40 1.42 -2.52"]}, "heaped": {"shape": "a line", "raised_atoms": 1, "distances_between_neighbours_ang": [2.27], "each_atom's_nearest_in_the_slab_ang": ["N 2.16", "N 2.32, N 2.33, N 2.39, N 2.40, N 2.41, N 2.42"], "heights_over_the_clean_slab's_highest_atom_but_H_ang": [0.96, -1.26], "largest_move_of_a_slab_atom_but_H_ang": 0.55, "bader_charge_e": 2.5, "atoms'_Hirshfeld_moments_muB": [0.1, 0.4], "moment_of_the_cell_muB": 0.0, "highest_filled_and_lowest_empty_level_on_the_mesh_from_the_vacuum_eV": [-4.91, -4.01], "binding_within_the_cluster_lifted_off_and_frozen_eV": 3.22, "binding_of_that_frozen_cluster_to_the_slab_eV": 10.01, "distance_to_its_periodic_image_ang": 12.9, "atoms_from_its_middle_ang": ["Nb 0.23 0.00 1.11", "Nb -0.23 0.00 -1.11"], "nearest_slab_atoms_ang": ["N 1.71 -0.89 -0.20", "N -0.43 2.13 -0.19", "N -0.06 -2.34 -1.55", "N -2.07 -1.26 -0.21", "N 1.71 1.35 -1.59", "N -2.38 1.01 -1.57", "Si 1.27 2.06 0.05", "Si 0.79 -2.33 0.13", "Si 2.52 -0.20 -1.54", "Si -1.42 2.50 -1.50", "Si -1.83 -2.28 -1.52", "Si -2.85 0.19 -0.03", "N 1.92 -1.01 -3.00", "N -0.47 2.40 -3.01", "N -2.22 -1.39 -3.01", "Si 0.90 -2.42 -3.00", "Si 1.26 2.22 -3.02", "Si -2.92 0.19 -3.02"]}}, "states_in_HSE06+D3(BJ)": {"flat": {"moment_of_the_cell_muB": -2.0, "highest_filled_and_lowest_empty_level_on_the_mesh_from_the_vacuum_eV": [-4.98, -3.22]}, "heaped": {"moment_of_the_cell_muB": 0.0, "highest_filled_and_lowest_empty_level_on_the_mesh_from_the_vacuum_eV": [-5.19, -3.64]}, "clean slab": {"band_edges_from_the_vacuum_on_a_3x3_mesh_through_Gamma_eV": [-6.75, -3.02]}, "D3's_part_of_heaped_less_flat_which_can_jump_with_coordination_eV": -0.27}, "lone_adatom": {"binding_against_the_free_atom_eV": {"r²SCAN+rVV10": 6.96, "PBEsol": 7.72, "rev-vdW-DF2": 7.42, "HSE06+D3(BJ)": 6.94}, "in_r²SCAN+rVV10": {"each_atom's_nearest_in_the_slab_ang": ["N 2.06, N 2.08, N 2.23"], "heights_over_the_clean_slab's_highest_atom_but_H_ang": [0.44], "largest_move_of_a_slab_atom_but_H_ang": 0.49, "bader_charge_e": 1.7, "atoms'_Hirshfeld_moments_muB": [1.0], "moment_of_the_cell_muB": 1.0, "highest_filled_and_lowest_empty_level_on_the_mesh_from_the_vacuum_eV": [-5.45, -4.26]}}, "free_atom's_unpaired_electrons": {"r²SCAN+rVV10": 5.0, "PBEsol": 5.0, "rev-vdW-DF2": 5.0, "HSE06+D3(BJ)": 5.0}, "bulk_metal_cohesive_energy_eV": {"r²SCAN+rVV10": 6.76, "PBEsol": 7.7, "rev-vdW-DF2": 7.34}, "clean_slab_in_r²SCAN+rVV10": {"band_edges_from_the_vacuum_on_a_3x3_mesh_through_Gamma_eV": [-6.19, -3.34]}, "notes_on_the_results": {"doubts": ["An atom of the heaped cluster lies 1.3 Å below the slab's highest atom but H, and so in the surface or a hollow of it.", "With 1 Nb a reacted structure lies lower in r²SCAN+rVV10, so the intact ones that the energies use are only metastable.", "The program questioned the state or energy of the free atom in PBEsol (fractionally_occupied_shell) and the free atom in rev-vdW-DF2 (fractionally_occupied_shell)."]}, "run_times": ["relaxations with a learned potential, and not DFT, 5 runs (124 to 125 atoms): 1 to 13 s each on one shared H100.", "search for a cluster's structures on the learned potential PET-MAD-S v1.6.0, 2 runs (124 to 125 atoms): 480 to 947 s each on 8 vCPUs (AMD EPYC).", "search for a cluster's structures on the learned potential PET-OMat-S v1.0.0, 2 runs (124 to 125 atoms): 252 to 361 s each on 8 vCPUs (AMD EPYC, Intel Xeon).", "r²SCAN+rVV10 points of a first look at a cluster, in the DFT code, 10 runs (124 to 125 atoms): 13 to 18 s each on one H100.", "r²SCAN+rVV10 points of a first look at a cluster (first steps chosen on PET-MAD-S v1.6.0, corrected to them), in the DFT code, 6 runs (124 to 125 atoms): 25 to 31 s each on one H100.", "r²SCAN+rVV10 points of a first look at a cluster (first steps chosen on PET-OMat-S v1.0.0, corrected to them), in the DFT code, 5 runs (124 to 125 atoms): 20 to 43 s each on one H100.", "r²SCAN+rVV10 points that relax a cluster (first steps chosen on PET-OMat-S v1.0.0, corrected to them), in the DFT code, 4 runs (124 to 125 atoms): 18 to 41 s each on one H100.", "r²SCAN+rVV10 points that relax a cluster (first steps chosen on PET-MAD-S v1.6.0, corrected to them), in the DFT code, 4 runs (124 to 125 atoms): 19 to 72 s each on one H100.", "r²SCAN+rVV10 points that relax a cluster, in the DFT code, 4 runs (124 to 125 atoms): 10 to 39 s each on one H100.", "r²SCAN+rVV10 points that relax a cluster, with the search for lower states (first steps chosen on PET-OMat-S v1.0.0, corrected to them), in the DFT code, 3 runs (124 to 125 atoms): 24 to 46 s each on one H100.", "r²SCAN+rVV10 points that relax a cluster, with the search for lower states (first steps chosen on PET-MAD-S v1.6.0, corrected to them), in the DFT code (125 atoms): 74 s on one H100.", "r²SCAN+rVV10 points that relax a cluster, with the search for lower states, in the DFT code, 2 runs (124 to 125 atoms): 21 to 23 s each on one H100.", "PBEsol points that relax a cluster, with the search for lower states (first steps chosen on PET-MAD-S v1.6.0, corrected to them), in the DFT code (125 atoms): 31 s on one H100.", "rev-vdW-DF2 points that relax a cluster, with the search for lower states (first steps chosen on PET-MAD-S v1.6.0, corrected to them), in the DFT code (125 atoms): 34 s on one H100.", "HSE06+D3(BJ) single point of a cluster on its slab, with the search for lower states, in the DFT code, 3 runs (124 to 125 atoms): 44 to 76 s each on one H100.", "r²SCAN+rVV10 single points of a cluster lifted off its slab, with the search for lower states, in the DFT code, 2 runs (2 atoms): 12 to 13 s each on one H100.", "PBEsol points that relax a cluster, with the search for lower states, in the DFT code (125 atoms): 49 s on one H100.", "rev-vdW-DF2 points that relax a cluster, with the search for lower states, in the DFT code (125 atoms): 76 s on one H100.", "r²SCAN+rVV10 relaxation of a clean slab (123 atoms): 102 s on 16 vCPUs (AMD EPYC).", "test of whether clusters break a slab's bonds, on the learned potential PET-MAD-S v1.6.0 (127 atoms): 212 s on 4 vCPUs (Intel Xeon).", "test of whether clusters break a slab's bonds, on the learned potential PET-OMat-S v1.0.0 (127 atoms): 127 s on 4 vCPUs (Intel Xeon).", "drawing of a cluster's random starts, 14 runs (124 to 129 atoms): 3 to 6 s each on 4 vCPUs (AMD EPYC, Intel Xeon).", "PBEsol relaxation of a clean slab, 2 runs (123 atoms): 16 to 69 s each on 16 vCPUs (AMD EPYC).", "PBEsol points that relax a cluster, with the search for lower states (first steps chosen on PET-OMat-S v1.0.0, corrected to them), in the DFT code (124 atoms): 33 s on one H100.", "rev-vdW-DF2 relaxation of a clean slab, 2 runs (123 atoms): 26 to 96 s each on 16 vCPUs (AMD EPYC).", "rev-vdW-DF2 points that relax a cluster, with the search for lower states (first steps chosen on PET-OMat-S v1.0.0, corrected to them), in the DFT code (124 atoms): 52 s on one H100.", "r²SCAN+rVV10 single point of a clean slab, with the search for lower states, in the DFT code (123 atoms): 106 s on 16 vCPUs (AMD EPYC).", "r²SCAN+rVV10 states of a free atom in the DFT code (1 atoms): 89 s on 8 vCPUs (AMD EPYC).", "r²SCAN+rVV10 relaxation of a bulk metal in the DFT code (1 atoms): 17 s on 8 vCPUs (AMD EPYC).", "r²SCAN+rVV10 single point of a clean slab, for its band edges, in the DFT code (123 atoms): 8 s on one H200.", "PBEsol single point of a clean slab, with the search for lower states, in the DFT code (123 atoms): 71 s on 16 vCPUs (AMD EPYC).", "PBEsol states of a free atom in the DFT code (1 atoms): 17 s on 8 vCPUs (AMD EPYC).", "PBEsol relaxation of a bulk metal in the DFT code (1 atoms): 14 s on 8 vCPUs (AMD EPYC).", "rev-vdW-DF2 single point of a clean slab, with the search for lower states, in the DFT code (123 atoms): 98 s on 16 vCPUs (AMD EPYC).", "rev-vdW-DF2 states of a free atom in the DFT code (1 atoms): 48 s on 8 vCPUs (AMD EPYC).", "rev-vdW-DF2 relaxation of a bulk metal in the DFT code (1 atoms): 13 s on 8 vCPUs (AMD EPYC).", "HSE06+D3(BJ) single point of a clean slab, with the search for lower states, in the DFT code (123 atoms): 38 s on one H100.", "HSE06+D3(BJ) states of a free atom in the DFT code (1 atoms): 251 s on 8 vCPUs (AMD EPYC).", "HSE06+D3(BJ) single point of a clean slab, for its band edges, in the DFT code (123 atoms): 11 s on one H100."]}